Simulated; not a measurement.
{"title": "Ordered monolayers of R–NH₂ (R = butyl) on bare Au(111)", "method": "Plane-wave PAW DFT in VASP 6.6.1, at 0 K with no vibrations. rev-vdW-DF2 relaxed the structures, and r²SCAN+rVV10, optB88-vdW and BEEF-vdW are single points on those. The three vdW-DFs use VASP's recommended PAW datasets at 500 eV, and r²SCAN+rVV10 harder ones at 600 eV. The single points have real-space projectors, a dipole correction and on a metal a finer mesh of k-points than the relaxations. Smearing is Gaussian, of 0.15 eV on a metal and otherwise 0.03, and energies are extrapolated to none. At each density, rigid molecules with extended chains were packed from random starts, the learned potential PET-MAD-S with D3 relaxed and varied the best of those, and DFT relaxed the lowest few. The free molecule is the lowest of up to four conformers, with its chain extended.", "known_errors": "This kind of calculation missed our marks against measured monolayers, each of which was compared at its measured density, or else at the one with the lowest energy per molecule. For 33 layers the change of work function was off by 0.5 to 0.6 eV (69 to 87%, by the functional), mostly too negative, which is about as poor as guessing one value. Only 8 of those were measured from a clean face, and there rev-vdW-DF2 was off by 0.4 eV (56%). The tilts of 22 were off by 23° (109%), mostly too large. The thicknesses of 13 were off by 18%, and the densities of 18 by 19%, both mostly too small. The energies are unchecked. A second, harder search of 55 random layers found a packing over 0.1 eV lower for 3 of them, by up to 0.3 eV (16%). It moved their changes of work function, which depend strongly on the packing, by about 0.14 eV (12%) on average, and by up to 1.6 eV. Finer k-points moved 16 layers' energies by at most 0.02 eV (0.3% on average). The layer is a perfect crystal with at most three molecules in its cell, on a flat face. So small a cell can space the heads unevenly, which overstates a layer's crowding. A real layer has disordered chains, domains and pinholes, and may rebuild the face, as thiolates do on Cu, Ag and Au by binding adatoms. The search started from the stated form of the head, with acidic protons free to move, so another form may be lower. No barrier to forming the layer, or to its falling apart, was calculated. The energies leave out the entropy that a gas loses on binding, and any solvent, so they don't by themselves say which density forms. ", "face": {"name": "bare Au(111)", "made": "The slab was cut from the bulk crystal, with 4 atomic layers. The lowest 2 are held at the bulk's places. It keeps the lattice constants of r²SCAN+rVV10, and was relaxed again in each layer's own cell.", "caveat": "The slab lacks the real face's herringbone reconstruction."}, "molecule": {"formula": "C₄H₁₁N", "smiles": "NCCCC", "R": "butyl"}, "equation": "R–NH₂ → RNH₂*", "notation": "* marks what is on the face, and a negative energy is downhill from the clean face and the gas. A tilt is from the face's normal, and the thickness runs from the clean face's highest atom to each molecule's highest, both other than H, and is averaged over the cell's molecules. The change of work function is that of the vacuum level over the face, against that under the slab.", "layers": [{"molecules_per_nm²": 5.49, "area_per_molecule_Å²": 18.2, "molecules_in_the_cell": 2, "k_points": "6×9", "energy_of_the_equation_per_molecule_eV": {"rev-vdW-DF2": -0.88, "r²SCAN+rVV10": -0.95, "optB88-vdW": -1.04, "BEEF-vdW": -0.57}, "energy_per_area_in_rev-vdW-DF2_eV_per_nm²": -4.8, "change_of_work_function_eV": {"rev-vdW-DF2": -2.21, "r²SCAN+rVV10": -2.18, "optB88-vdW": -2.21, "BEEF-vdW": -2.1}, "work_function_of_the_clean_slab_eV": {"rev-vdW-DF2": 5.48, "r²SCAN+rVV10": 5.28, "optB88-vdW": 5.49, "BEEF-vdW": 5.37}, "tilt_of_each_tail_degrees": [6, 23], "thickness_Å": 7.5, "gauche_bonds_within_the_cell's_tails": 0, "each_molecule's_bonds_to_the_face_Å": ["none", "N–Au 2.38"], "packings_relaxed_with_the_potential": 80, "DFT's_other_packings_above_it_eV_per_molecule": [0.01, 0.01], "notes_on_the_results": {"doubts": ["Not every molecule has a bond to the face, going by distances."]}}, {"molecules_per_nm²": 4.58, "area_per_molecule_Å²": 21.8, "molecules_in_the_cell": 1, "k_points": "9×9", "energy_of_the_equation_per_molecule_eV": {"rev-vdW-DF2": -0.75, "r²SCAN+rVV10": -0.81, "optB88-vdW": -0.89, "BEEF-vdW": -0.44}, "energy_per_area_in_rev-vdW-DF2_eV_per_nm²": -3.4, "change_of_work_function_eV": {"rev-vdW-DF2": -2.71, "r²SCAN+rVV10": -2.69, "optB88-vdW": -2.69, "BEEF-vdW": -2.58}, "work_function_of_the_clean_slab_eV": {"rev-vdW-DF2": 5.44, "r²SCAN+rVV10": 5.25, "optB88-vdW": 5.46, "BEEF-vdW": 5.34}, "tilt_of_each_tail_degrees": [34], "thickness_Å": 6.7, "gauche_bonds_within_the_cell's_tails": 0, "each_molecule's_bonds_to_the_face_Å": ["N–Au 2.46"], "packings_relaxed_with_the_potential": 53, "DFT's_other_packings_above_it_eV_per_molecule": [0.01, 0.16]}, {"molecules_per_nm²": 3.92, "area_per_molecule_Å²": 25.5, "molecules_in_the_cell": 2, "k_points": "4×9", "energy_of_the_equation_per_molecule_eV": {"rev-vdW-DF2": -0.92, "r²SCAN+rVV10": -1.0, "optB88-vdW": -1.05, "BEEF-vdW": -0.56}, "energy_per_area_in_rev-vdW-DF2_eV_per_nm²": -3.6, "change_of_work_function_eV": {"rev-vdW-DF2": -1.85, "r²SCAN+rVV10": -1.83, "optB88-vdW": -1.84, "BEEF-vdW": -1.75}, "work_function_of_the_clean_slab_eV": {"rev-vdW-DF2": 5.49, "r²SCAN+rVV10": 5.3, "optB88-vdW": 5.51, "BEEF-vdW": 5.39}, "tilt_of_each_tail_degrees": [77, 49], "thickness_Å": 5.4, "gauche_bonds_within_the_cell's_tails": 0, "each_molecule's_bonds_to_the_face_Å": ["N–Au 2.34", "none"], "packings_relaxed_with_the_potential": 80, "DFT's_other_packings_above_it_eV_per_molecule": [0.04, 0.12], "notes_on_the_results": {"doubts": ["Not every molecule has a bond to the face, going by distances."]}}], "between_the_densities": {"molecules_per_nm²_with_the_lowest_energy_per_molecule": {"rev-vdW-DF2": 3.92, "r²SCAN+rVV10": 3.92, "optB88-vdW": 3.92, "BEEF-vdW": 5.49}, "one_density_is_within_0.05_eV_of_the_lowest_in_every_method": true, "energy_of_each_added_molecule_eV": {"from 3.92 to 4.58 per nm²": {"rev-vdW-DF2": 0.3, "r²SCAN+rVV10": 0.3, "optB88-vdW": 0.1, "BEEF-vdW": 0.3}, "from 4.58 to 5.49 per nm²": {"rev-vdW-DF2": -1.5, "r²SCAN+rVV10": -1.7, "optB88-vdW": -1.8, "BEEF-vdW": -1.2}}, "note": "An added molecule's energy is a small difference between two layers, which magnifies their errors several times."}, "structure_of_one_layer": {"molecules_per_nm²": 5.49, "cell_Å": [[-1.45, 7.533, 0.0], [-4.349, -2.511, 0.0], [0.0, 0.0, 36.0]], "atoms_Å": ["Au -1.45 -0.84 1.00 held", "Au -1.45 5.86 3.37 held", "Au -4.27 2.48 5.76", "Au -2.81 1.66 8.24", "Au -4.35 -0.84 1.00 held", "Au -2.90 -1.67 3.37 held", "Au -2.84 5.01 5.73", "Au -1.37 4.18 8.14", "Au -1.45 4.18 1.00 held", "Au -4.35 0.84 3.37 held", "Au -2.83 -0.00 5.78", "Au -1.34 -0.87 8.19", "Au -4.35 4.18 1.00 held", "Au -2.90 3.35 3.37 held", "Au -1.40 2.49 5.77", "Au -4.25 -0.88 8.15", "Au -2.90 1.67 1.00 held", "Au -1.45 0.84 3.37 held", "Au 0.06 -0.02 5.72", "Au -4.27 4.18 8.15", "N -7.53 2.13 11.44", "C -6.85 3.01 12.40", "C -7.30 2.73 13.82", "C -6.58 3.58 14.87", "C -6.98 3.22 16.30", "H -7.28 2.40 10.47", "H -8.54 2.25 11.50", "H -7.00 4.09 12.17", "H -5.76 2.83 12.31", "H -8.39 2.90 13.90", "H -7.14 1.66 14.04", "H -6.79 4.65 14.68", "H -5.49 3.46 14.75", "H -8.07 3.33 16.45", "H -6.72 2.18 16.54", "H -6.48 3.87 17.04", "N -2.70 1.68 10.62", "C -3.69 0.83 11.29", "C -3.63 0.88 12.82", "C -4.71 -0.00 13.46", "C -4.71 0.07 14.99", "H -1.75 1.35 10.80", "H -2.78 2.66 10.93", "H -3.56 -0.21 10.93", "H -4.69 1.16 10.94", "H -2.63 0.56 13.17", "H -3.76 1.92 13.16", "H -4.56 -1.05 13.13", "H -5.70 0.30 13.07", "H -3.75 -0.29 15.40", "H -4.84 1.11 15.33", "H -5.51 -0.53 15.43"]}, "run_times": ["rev-vdW-DF2 relaxation of a molecule in VASP, with the learned potential PET-MAD-S choosing the steps, 2 runs (16 atoms): 189 to 276 s each on 32 vCPUs (AMD EPYC).", "single points of a molecule in VASP, in rev-vdW-DF2, optB88-vdW, BEEF-vdW (16 atoms): 224 s on 32 vCPUs (AMD EPYC).", "single points of a molecule in VASP, in r²SCAN+rVV10 (16 atoms): 197 s on 32 vCPUs (Intel Xeon).", "search over packings with the learned potential PET-MAD-S and D3, 2 runs (52 to 60 atoms): 304 to 363 s each on 32 vCPUs (AMD EPYC, Intel Xeon).", "rev-vdW-DF2 relaxation in VASP, with the learned potential PET-MAD-S choosing the steps, 6 runs (52 to 60 atoms): 687 to 3,692 s each on 32 vCPUs (AMD EPYC, Intel Xeon).", "rev-vdW-DF2 relaxation in VASP, with the learned potential PET-MAD-S choosing the steps, 10 runs (12 to 28 atoms): 358 to 1,014 s each on 16 vCPUs (AMD EPYC).", "single points in VASP, in rev-vdW-DF2, optB88-vdW, BEEF-vdW, 3 runs (52 to 60 atoms): 1,705 to 1,931 s each on 32 vCPUs (AMD EPYC, Intel Xeon).", "single points in VASP, in r²SCAN+rVV10, 6 runs (12 to 60 atoms): 898 to 3,942 s each on 32 vCPUs (AMD EPYC, Intel Xeon).", "single points in VASP, in rev-vdW-DF2, with spin, 2 runs (52 to 60 atoms): 443 to 512 s each on 32 vCPUs (AMD EPYC).", "single points in VASP, in rev-vdW-DF2, optB88-vdW, BEEF-vdW, 5 runs (12 to 28 atoms): 1,332 to 2,278 s each on 16 vCPUs (AMD EPYC).", "search over packings with the learned potential PET-MAD-S and D3 (28 atoms): 142 s on 16 vCPUs (Intel Xeon).", "single points in VASP, in rev-vdW-DF2, with spin (28 atoms): 428 s on 16 vCPUs (AMD EPYC)."]}